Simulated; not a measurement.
{"material": "amorphous Si₄₄Sr₄₄Al₁₂ oxide", "family": "silicate, aluminate and oxynitride glasses", "design": {"Al": 12, "Mg": 0, "Sr": 44, "La": 0, "Y": 0, "Sc": 0, "Ta": 0, "Ti": 0, "nitrogen": 0}, "nominal_atomic_percent": {"Si": 17.6, "Sr": 17.6, "Al": 4.8, "O": 60.0}, "method": "One small cell of this glass, which a learned potential quenched from the melt. r²SCAN in the DFT code relaxed the atoms without spin, in a cell whose volume the potential had set, and HSE06 was run on the result. A gap lies between a cell's highest filled and lowest empty levels at Γ, so tail and defect states count. The formation energy is from the elements' crystals and O₂ and N₂ molecules, with no correction. The quench is many orders of magnitude faster than any real melt's, and the glass has no hydrogen or pores, so a deposited film may be denser or lighter. This composition may crystallise or unmix when it is really melted.", "check_against_measurements": "None of these values has been checked against measurements.", "atoms_in_the_cell": {"Al": 4, "O": 48, "Si": 14, "Sr": 14}, "shows_crystalline_order": false, "formation_energy_ev_per_atom": -3.173, "r2scan_gap_ev": 4.183, "hse06_gap_ev": 5.218, "relaxation": {"converged": true, "steps": 5, "energy_change_ev": -0.088, "largest_force_left_ev_per_angstrom": 0.052}, "structure_from_the_learned_potential": {"cubic_cell_side_angstrom": 10.651, "positions_angstrom": {"Al": [[6.616, 3.085, 8.0], [9.135, 2.245, 9.514], [1.18, 7.807, 0.791], [2.56, 5.153, 0.578]], "O": [[6.684, 5.796, 4.919], [10.324, 4.142, 2.347], [1.802, 8.006, 6.818], [2.575, 2.249, 7.645], [2.205, 8.777, 1.869], [5.746, 10.005, 10.405], [0.436, 1.47, 5.166], [7.917, 1.971, 8.289], [6.298, 8.208, 3.661], [8.278, 9.311, 9.626], [0.281, 6.794, 2.006], [1.117, 5.362, 7.954], [5.167, 2.509, 7.161], [6.779, 7.657, 0.453], [9.821, 5.69, 9.601], [7.01, 4.689, 7.406], [8.011, 8.387, 6.646], [3.103, 1.786, 4.591], [6.171, 3.449, 9.714], [8.275, 2.704, 2.699], [6.072, 10.14, 6.877], [4.272, 6.635, 3.949], [9.179, 5.486, 6.117], [0.828, 5.624, 4.339], [2.439, 9.826, 8.749], [4.252, 4.628, 0.556], [2.447, 6.818, 0.036], [0.073, 9.843, 7.394], [5.816, 2.414, 3.542], [1.628, 0.773, 1.497], [3.354, 4.423, 6.182], [2.181, 4.957, 2.262], [1.744, 10.287, 3.826], [10.412, 3.158, 8.706], [4.078, 2.063, 10.341], [8.989, 9.892, 1.514], [7.766, 0.895, 4.462], [8.754, 3.208, 0.274], [0.055, 8.753, 10.491], [2.487, 10.45, 6.211], [1.418, 4.183, 10.35], [7.733, 3.441, 5.233], [4.101, 10.432, 2.425], [6.154, 8.084, 8.595], [5.357, 7.687, 6.168], [7.969, 5.277, 1.742], [9.841, 0.724, 10.102], [3.968, 4.256, 8.671]], "Si": [[0.682, 5.375, 2.77], [7.699, 4.949, 5.931], [8.812, 3.932, 1.726], [3.694, 3.32, 7.282], [9.501, 9.848, 10.63], [1.912, 0.821, 5.038], [2.477, 10.352, 2.314], [7.354, 2.393, 4.04], [6.479, 8.58, 7.024], [1.646, 9.555, 7.368], [5.676, 7.081, 4.645], [4.577, 3.556, 10.034], [6.74, 8.823, 9.979], [0.343, 4.652, 9.19]], "Sr": [[2.078, 7.696, 4.451], [10.029, 7.332, 7.605], [5.155, 0.254, 4.71], [4.639, 8.002, 1.68], [4.447, 0.357, 8.428], [8.346, 7.592, 2.422], [3.938, 4.057, 3.87], [1.612, 1.508, 9.811], [5.782, 1.229, 1.246], [10.132, 0.957, 2.851], [0.582, 3.888, 6.102], [8.703, 0.204, 6.65], [3.22, 6.574, 8.081], [7.489, 5.556, 9.975]]}}, "structure_relaxed_by_dft": {"cubic_cell_side_angstrom": 10.651, "positions_angstrom": {"Al": [[6.61, 3.1, 7.997], [9.122, 2.245, 9.513], [1.194, 7.804, 0.781], [2.554, 5.151, 0.548]], "O": [[6.668, 5.781, 4.931], [10.333, 4.151, 2.32], [1.807, 8.002, 6.774], [2.572, 2.226, 7.628], [2.234, 8.754, 1.877], [5.773, 10.008, 10.427], [0.41, 1.472, 5.158], [7.895, 1.961, 8.296], [6.336, 8.163, 3.668], [8.295, 9.293, 9.654], [0.291, 6.803, 2.014], [1.094, 5.352, 7.956], [5.161, 2.511, 7.16], [6.786, 7.658, 0.478], [9.815, 5.681, 9.624], [7.02, 4.701, 7.412], [8.019, 8.376, 6.658], [3.061, 1.818, 4.576], [6.165, 3.465, 9.718], [8.279, 2.717, 2.711], [6.074, 10.13, 6.885], [4.266, 6.651, 3.978], [9.172, 5.504, 6.094], [0.837, 5.591, 4.321], [2.468, 9.804, 8.708], [4.251, 4.639, 0.545], [2.434, 6.811, 10.646], [0.089, 9.843, 7.37], [5.816, 2.45, 3.541], [1.645, 0.74, 1.454], [3.349, 4.421, 6.185], [2.197, 4.979, 2.243], [1.705, 10.299, 3.805], [10.393, 3.16, 8.696], [4.07, 2.07, 10.347], [9.015, 9.881, 1.544], [7.73, 0.906, 4.481], [8.756, 3.206, 0.281], [0.08, 8.779, 10.509], [2.482, 10.465, 6.185], [1.409, 4.167, 10.34], [7.733, 3.44, 5.241], [4.092, 10.428, 2.474], [6.191, 8.082, 8.617], [5.377, 7.683, 6.182], [7.969, 5.276, 1.737], [9.823, 0.719, 10.114], [3.937, 4.238, 8.675]], "Si": [[0.697, 5.374, 2.749], [7.701, 4.95, 5.932], [8.812, 3.937, 1.727], [3.683, 3.308, 7.284], [9.51, 9.844, 0.003], [1.885, 0.835, 5.028], [2.469, 10.337, 2.312], [7.352, 2.405, 4.047], [6.493, 8.577, 7.04], [1.661, 9.545, 7.337], [5.681, 7.072, 4.664], [4.572, 3.565, 10.03], [6.763, 8.819, 10.002], [0.326, 4.646, 9.195]], "Sr": [[2.046, 7.688, 4.408], [10.038, 7.311, 7.617], [5.118, 0.35, 4.782], [4.674, 8.025, 1.722], [4.471, 0.354, 8.452], [8.371, 7.576, 2.434], [3.929, 4.065, 3.888], [1.593, 1.497, 9.763], [5.751, 1.24, 1.273], [10.174, 1.013, 2.815], [0.564, 3.881, 6.102], [8.706, 0.191, 6.664], [3.215, 6.529, 8.002], [7.495, 5.56, 9.978]]}}, "run_times": ["a learned potential's quench at 7 K/ps in LAMMPS, 4 melts to a run, 4 runs (400 atoms): 3,091 to 3,201 s each on 4 vCPUs (AMD EPYC).", "a learned potential's quench of 6 small cells in LAMMPS (80 atoms): 279 s on 4 vCPUs (AMD EPYC).", "r²SCAN relaxation, 6 runs (80 atoms): 18 to 82 s each on 16 vCPUs (AMD EPYC).", "r²SCAN single point, 6 runs (80 atoms): 7 to 15 s each on 16 vCPUs (AMD EPYC, Intel Xeon).", "HSE06 single point, 6 runs (80 atoms): 14 to 30 s each on 16 vCPUs (AMD EPYC, Intel Xeon)."]}